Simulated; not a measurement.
{"material": "I4mm BaSrTi₂O₆(100) [perovskite (110)] on F-43m AlSb(110)", "family": "junctions of semiconductors and insulators", "design": {"substrate": "AlSb", "film": "BaSrTi2O6", "fit": 1}, "method": "One abrupt interface between two stoichiometric slabs in vacuum, at 0 K, with the film strained to the substrate. Indices are on the axes of each space group's standard setting. Each crystal was relaxed beforehand in r²SCAN+rVV10 in VASP. The learned potential PET-MAD ranked its faces and endings, and with D3 chose the arrangement, and but for magnetic metals and some other magnets set the film's thinning and inner displacements and each slab's far face, which DFT holds as they are. r²SCAN+rVV10 in our DFT code (PAW, 480 eV, dipole correction) relaxed up to 6 Å on each side of the interface, and the same atoms of each slab alone, for up to three pairs of endings. The values are those of the pair with the highest work of separation less the cost of its two cuts, which is the potential's less what the bare slabs gain in DFT. Band edges are those of the unstrained bulk crystals in HSE06, plus any spin–orbit shift from r²SCAN in VASP, lined up by the atoms' potentials in each slab's middle, and followed to the interface along any field there.", "check_against_measurements": {"summary": "The valence offsets were compared with published measurements on 103 pairs, whatever face was measured, and the conduction offsets on 40, many of them derived from measured gaps. They were 0.91 and 0.93 eV off (root mean square). Half of the valence offsets were within 0.38 eV, but 19 missed by over 1 eV, and the worst by 3.9 eV. Sorted afterwards, those with a face that is said to be made neutral by a partly filled plane, or with a warning of a field, did no better than predicting no change, and those with a gap of over 6 eV were about 1.2 eV off. The work and the dipole are unchecked. About a fifth of the library was added after this comparison: most of its magnets, ordered alloys and semimetals, every crystal of over 24 atoms, and those with Pr, Nd or a noble gas.", "properties": {"valence offset": {"bar": "missed, with a mean error in a change of 0.92 eV, against a bar of 0.35 and 1.76 for predicting no change", "least_change_taken_as_resolved": "0.95 eV"}, "conduction offset": {"bar": "missed, with a mean error in a change of 0.70 eV, against a bar of 0.35 and 1.42 for predicting no change", "least_change_taken_as_resolved": "0.95 eV"}}}, "known_limit": "Our DFT code often warns that a k-mesh, which is shifted off Γ, lacks the crystal's symmetry. For 107 bulk crystals with that warning, the HSE06 gaps were within 0.1 eV of VASP's. Its effect on the slabs is untested.", "warnings": ["BaSrTi₂O₆ is a small ordered cell, which stands for a crystal whose mixed atoms are usually disordered. Its gap and band edges may differ from a random one's by a few tenths of an eV.", "Nothing tests how far the two crystals would react in time, or whether this interface could be grown. Other faces, endings or oxygen contents can give very different values."], "caution": "Some of these results are doubtful; see the notes after them.", "substrate": {"formula": "AlSb", "space_group": "F-43m", "lattice_lengths_A": [6.165, 6.165, 6.165], "face": "(110)", "cells_in_the_ending": 1, "outer_planes_before_relaxing": "AlSb, AlSb at 2.2 Å", "on_the_relaxed_bare_face": "each element's outermost atom lies at a depth of 0.0 Å for Sb and 0.8 Å for Al", "hse06_gap_eV": 1.55, "r2scan_rvv10_gap_without_spin_orbit_coupling_eV": 1.45, "spin_orbit_coupling_included": true, "bare_ionisation_energy_eV": 5.07, "bare_electron_affinity_eV": 3.51}, "film": {"formula": "BaSrTi2O6", "space_group": "I4mm", "lattice_lengths_A": [5.577, 5.577, 7.928], "face": "(100)", "cells_in_the_ending": 1, "outer_planes_before_relaxing": "O₂, BaSrTi₂O₂ at 1.4 Å, O₄ at 2.8 Å (the cut goes through a plane of O₄, and leaves it partly filled, with O₂)", "on_the_relaxed_bare_face": "each element's outermost atom lies at a depth of 0.0 Å for O, 0.8 Å for Ba, 1.2 Å for Ti and 1.3 Å for Sr", "note": "The lattice lengths are the unstrained crystal's, and the bare levels the strained film's.", "hse06_gap_eV": 3.31, "r2scan_rvv10_gap_without_spin_orbit_coupling_eV": 2.23, "spin_orbit_coupling_included": true, "bare_ionisation_energy_eV": 7.3, "bare_electron_affinity_eV": 3.99}, "fit": "2 cells of BaSrTi₂O₆(100) on 3 of AlSb(110), with [001] along [1-1-2], in 80.6 Å² and 206 atoms; the film is strained by −4.3% and −4.8% in the plane and +3.1% along its normal", "values": {"valence_offset_eV": -3.08, "conduction_offset_eV": -1.33, "work_of_separation_J_per_m2": 1.21, "shortest_distance_across_A": 1.76, "interface_dipole_eV": -0.85, "alignment": "staggered (type II), with the lower conduction edge in BaSrTi₂O₆ and the higher valence edge in AlSb"}, "standard_errors": {"valence_offset_eV": 0.2, "conduction_offset_eV": 0.2, "interface_dipole_eV": 0.2}, "definitions": {"valence_offset_eV": "The film's valence edge less the substrate's.", "conduction_offset_eV": "The film's conduction edge less the substrate's.", "work_of_separation_J_per_m2": "The energy to part the interface into two relaxed slabs, with the film still strained.", "shortest_distance_across_A": "The shortest distance between an atom of the substrate and one of the film.", "interface_dipole_eV": "How far joining raises the film's levels against the substrate's, from where a common vacuum level puts them.", "standard_errors": "Rough allowances for tied endings, a field in a slab, charge in r²SCAN's bands or a semimetal's gap on the k-mesh. They aren't statistical, and leave out the method's own error."}, "search": ["the learned potential PET-MAD, with D3's dispersion, relaxed 32 placings, and has a work of separation of 1.27 J/m² for this one", "AlSb ends, before relaxing and in one cell of its face, in AlSb, AlSb at 2.2 Å", "BaSrTi₂O₆ ends, before relaxing and in one cell of its face, in O₂, BaSrTi₂O₂ at 1.4 Å, O₄ at 2.8 Å (the cut goes through a plane of O₄, and leaves it partly filled, with O₂)", "BaSrTi₂O₆'s indices are on its ordered cell's axes, and its (100) is the (110) face of its parent perovskite"], "other_endings": [], "bonding": "shortest distance across 1.76 Å (O–Al, the film's atom first); contacts within 1.17 times their covalent radii and 0.7 Å of both atoms' shortest: O–Al 3.7 per nm² at 1.76–1.77 Å, Ti–Sb 2.5 per nm² at 2.98–3.22 Å, Ba–Sb 3.7 per nm² at 3.38–3.79 Å, Sr–Sb 1.2 per nm² at 3.55 Å", "structure": {"cell_A": [[4.359, 6.165, 0.0], [-8.719, 6.165, 0.0], [0.0, 0.0, 57.6]], "symbols": "Al Sb Al Sb Al Sb Al Sb Al Sb Al Sb Al Sb Al Sb Al Sb Al Sb Al Sb Al Sb Al Sb Al Sb Al Sb Al Sb Al Sb Al Sb Al Sb Al Sb Al Sb Al Sb Al Sb Al Sb Al Sb Al Sb Al Sb Al Sb Al Sb Al Sb Al Sb Al Sb Al Sb O O Ba Sr Ti Ti O O O O O O Ba Sr Ti Ti O O O O O O Ba Sr Ti Ti O O O O O O Ba Sr Ti Ti O O O O O O Ba Sr Ti Ti O O O O O O Ba Sr Ti Ti O O O O O O Ba Sr Ti Ti O O O O O O Ba Sr Ti Ti O O O O O O Ba Sr Ti Ti O O O O O O Ba Sr Ti Ti O O O O O O Ba Sr Ti Ti O O O O O O Ba Sr Ti Ti O O O O O O Ba Sr Ti Ti O O O O O O Ba Sr Ti Ti O O O O", "substrate_atoms": 66, "positions_from_the_learned_potential_A": [[-4.37, 6.65, 7.94], [-2.18, 7.9, 7.13], [-2.18, 9.22, 9.46], [-4.36, 10.77, 9.6], [-4.36, 6.19, 11.76], [-2.18, 7.74, 11.71], [-2.18, 9.25, 13.91], [-4.36, 10.79, 13.91], [-4.36, 6.17, 16.09], [-2.18, 7.71, 16.09], [-2.18, 9.25, 18.27], [-4.36, 10.79, 18.27], [-4.36, 6.17, 20.45], [-2.18, 7.71, 20.45], [-2.18, 9.25, 22.63], [-4.36, 10.79, 22.63], [-4.33, 6.11, 24.88], [-2.18, 7.69, 24.72], [-2.07, 9.36, 26.78], [-4.3, 10.79, 26.95], [-4.39, 6.75, 29.18], [-1.99, 7.54, 28.56], [-0.01, 0.49, 7.94], [-6.54, 7.9, 7.13], [-6.54, 9.22, 9.46], [0.0, 4.61, 9.6], [-0.0, 0.02, 11.76], [-6.54, 7.74, 11.71], [-6.54, 9.25, 13.91], [0.0, 4.62, 13.91], [0.0, 0.0, 16.09], [-6.54, 7.71, 16.09], [-6.54, 9.25, 18.27], [0.0, 4.62, 18.27], [-8.72, 6.17, 20.45], [-6.54, 7.71, 20.45], [2.18, 3.08, 22.63], [0.0, 4.62, 22.63], [-0.01, 0.04, 24.81], [-6.5, 7.68, 24.8], [-6.51, 9.28, 26.94], [-0.08, 4.42, 26.82], [-8.6, 6.27, 29.07], [-6.66, 8.1, 29.27], [-0.01, 6.65, 7.94], [-2.18, 1.73, 7.13], [-2.18, 3.06, 9.46], [-4.36, 4.61, 9.6], [-0.0, 6.19, 11.76], [-2.18, 1.57, 11.71], [-2.18, 3.08, 13.91], [-4.36, 4.62, 13.91], [0.0, 6.17, 16.09], [-2.18, 1.54, 16.09], [-2.18, 3.08, 18.27], [-4.36, 4.62, 18.27], [0.0, 6.17, 20.45], [-2.18, 1.54, 20.45], [-2.18, 3.08, 22.63], [-4.36, 4.62, 22.63], [-0.03, 6.13, 24.81], [2.12, 7.71, 24.85], [-2.31, 2.95, 27.15], [-4.32, 4.74, 27.2], [-0.07, 5.78, 29.06], [2.1, 7.45, 29.26], [-6.71, 8.64, 50.47], [-1.84, 10.3, 50.47], [2.26, 4.85, 49.69], [0.08, 1.76, 49.19], [-3.0, 10.87, 49.26], [-5.56, 8.07, 49.26], [-4.28, 9.47, 49.61], [-6.44, 6.38, 49.19], [-2.24, 10.16, 47.77], [-4.4, 11.79, 48.0], [-6.31, 8.76, 47.77], [-4.14, 7.17, 47.99], [-6.46, 6.39, 46.42], [-4.28, 9.47, 46.37], [1.13, 3.38, 46.48], [3.36, 6.34, 46.47], [0.08, 1.76, 46.54], [2.3, 4.82, 46.35], [-6.46, 8.69, 45.0], [-4.26, 7.17, 45.03], [-2.1, 10.23, 45.03], [-4.26, 11.79, 45.0], [2.25, 4.86, 43.58], [0.07, 1.77, 43.58], [-3.23, 11.04, 43.57], [-5.41, 7.96, 43.57], [-4.27, 9.46, 43.57], [-6.4, 6.35, 43.58], [-2.1, 10.23, 42.12], [-4.26, 11.8, 42.16], [-6.46, 8.68, 42.16], [-4.26, 7.17, 42.12], [-6.47, 6.4, 40.7], [-4.29, 9.48, 40.7], [1.13, 3.34, 40.7], [3.31, 6.42, 40.7], [0.09, 1.76, 40.7], [2.32, 4.81, 40.71], [-6.46, 8.69, 39.25], [-4.26, 7.17, 39.28], [-2.1, 10.23, 39.28], [-4.26, 11.79, 39.25], [2.25, 4.86, 37.83], [0.07, 1.77, 37.83], [-3.23, 11.04, 37.82], [-5.41, 7.96, 37.82], [-4.27, 9.46, 37.82], [-6.4, 6.35, 37.83], [-2.13, 10.24, 36.35], [-4.28, 11.82, 36.4], [-6.45, 8.67, 36.33], [-4.27, 7.16, 36.39], [-6.49, 6.37, 34.99], [-4.27, 9.49, 35.04], [1.19, 3.31, 34.97], [3.24, 6.43, 34.91], [0.11, 1.75, 34.82], [2.29, 4.81, 34.95], [-6.5, 8.74, 33.3], [-4.3, 7.26, 33.6], [-2.13, 10.13, 33.45], [-4.34, 11.65, 33.52], [2.22, 4.84, 31.69], [0.04, 1.73, 32.16], [-3.32, 11.03, 32.21], [-5.3, 7.83, 32.15], [-4.29, 9.4, 31.83], [-6.47, 6.3, 32.16], [-4.18, 11.78, 30.7], [-4.17, 6.68, 30.92], [-2.35, 5.56, 50.47], [2.52, 7.22, 50.47], [-2.1, 7.93, 49.69], [-4.28, 4.84, 49.19], [1.36, 7.79, 49.26], [-1.2, 4.99, 49.26], [0.08, 6.38, 49.61], [-2.08, 3.3, 49.19], [2.12, 7.08, 47.77], [-0.04, 8.7, 48.0], [-1.95, 5.68, 47.77], [0.22, 4.09, 47.99], [-2.1, 3.31, 46.42], [0.08, 6.39, 46.37], [-3.23, 6.46, 46.48], [-1.0, 9.42, 46.47], [-4.27, 4.85, 46.54], [-2.06, 7.9, 46.35], [-2.1, 5.6, 45.0], [0.1, 4.09, 45.03], [2.26, 7.14, 45.03], [0.1, 8.71, 45.0], [-2.11, 7.94, 43.58], [-4.29, 4.86, 43.58], [1.13, 7.96, 43.57], [-1.05, 4.87, 43.57], [0.09, 6.38, 43.57], [-2.04, 3.27, 43.58], [2.26, 7.15, 42.12], [0.1, 8.71, 42.16], [-2.1, 5.6, 42.16], [0.1, 4.09, 42.12], [-2.11, 3.32, 40.7], [0.07, 6.4, 40.7], [-3.23, 6.42, 40.7], [-1.05, 9.5, 40.7], [-4.27, 4.84, 40.7], [-2.04, 7.89, 40.71], [-2.1, 5.6, 39.25], [0.1, 4.09, 39.28], [2.26, 7.14, 39.28], [0.1, 8.71, 39.25], [-2.11, 7.94, 37.83], [-4.29, 4.86, 37.83], [1.13, 7.96, 37.82], [-1.05, 4.87, 37.82], [0.09, 6.38, 37.82], [-2.04, 3.27, 37.83], [2.23, 7.16, 36.32], [0.09, 8.75, 36.42], [-2.1, 5.59, 36.37], [0.1, 4.06, 36.32], [-2.09, 3.32, 34.95], [0.09, 6.43, 34.89], [-3.2, 6.41, 35.02], [-1.01, 9.44, 34.97], [-4.3, 4.88, 34.93], [-2.07, 7.9, 34.98], [-2.14, 5.67, 33.44], [0.16, 4.12, 33.43], [2.33, 7.1, 33.43], [0.14, 8.69, 33.66], [-2.13, 7.92, 31.96], [-4.31, 4.84, 32.37], [1.01, 8.13, 31.96], [-0.94, 4.85, 32.19], [0.09, 6.51, 32.16], [-2.02, 3.34, 32.11], [-0.1, 9.07, 31.02], [-0.3, 4.69, 30.43]], "relaxed_positions_A": [[-4.37, 6.65, 7.94], [-2.18, 7.9, 7.13], [-2.18, 9.22, 9.46], [-4.36, 10.77, 9.6], [-4.36, 6.19, 11.76], [-2.18, 7.74, 11.71], [-2.18, 9.25, 13.91], [-4.36, 10.79, 13.91], [-4.36, 6.17, 16.09], [-2.18, 7.71, 16.09], [-2.18, 9.25, 18.27], [-4.36, 10.79, 18.27], [-4.36, 6.17, 20.45], [-2.18, 7.71, 20.45], [-2.18, 9.25, 22.63], [-4.36, 10.79, 22.63], [-4.33, 6.12, 24.87], [-2.18, 7.7, 24.73], [-2.07, 9.35, 26.79], [-4.29, 10.8, 26.97], [-4.39, 6.72, 29.17], [-1.98, 7.56, 28.64], [-0.01, 0.49, 7.94], [-6.54, 7.9, 7.13], [-6.54, 9.22, 9.46], [0.0, 4.61, 9.6], [-0.0, 0.02, 11.76], [-6.54, 7.74, 11.71], [-6.54, 9.25, 13.91], [0.0, 4.62, 13.91], [0.0, 0.0, 16.09], [-6.54, 7.71, 16.09], [-6.54, 9.25, 18.27], [0.0, 4.62, 18.27], [-8.72, 6.17, 20.45], [-6.54, 7.71, 20.45], [2.18, 3.08, 22.63], [0.0, 4.62, 22.63], [-0.0, 0.03, 24.81], [-6.5, 7.69, 24.81], [-6.52, 9.32, 26.91], [-0.09, 4.45, 26.81], [-8.59, 6.27, 29.08], [-6.65, 8.1, 29.25], [-0.01, 6.65, 7.94], [-2.18, 1.73, 7.13], [-2.18, 3.06, 9.46], [-4.36, 4.61, 9.6], [-0.0, 6.19, 11.76], [-2.18, 1.57, 11.71], [-2.18, 3.08, 13.91], [-4.36, 4.62, 13.91], [0.0, 6.17, 16.09], [-2.18, 1.54, 16.09], [-2.18, 3.08, 18.27], [-4.36, 4.62, 18.27], [0.0, 6.17, 20.45], [-2.18, 1.54, 20.45], [-2.18, 3.08, 22.63], [-4.36, 4.62, 22.63], [-0.04, 6.16, 24.78], [2.13, 7.7, 24.85], [-2.31, 2.98, 27.13], [-4.34, 4.75, 27.19], [-0.08, 5.75, 29.08], [2.09, 7.43, 29.24], [-6.71, 8.63, 50.48], [-1.84, 10.29, 50.48], [2.27, 4.84, 49.7], [0.09, 1.75, 49.19], [-2.99, 10.86, 49.26], [-5.56, 8.06, 49.27], [-4.27, 9.46, 49.62], [-6.44, 6.37, 49.2], [-2.24, 10.15, 47.78], [-4.39, 11.78, 48.01], [-6.31, 8.75, 47.78], [-4.13, 7.16, 48.0], [-6.46, 6.38, 46.43], [-4.28, 9.47, 46.38], [1.14, 3.37, 46.49], [3.37, 6.33, 46.48], [0.09, 1.76, 46.55], [2.31, 4.81, 46.36], [-6.45, 8.68, 45.01], [-4.26, 7.16, 45.04], [-2.1, 10.22, 45.04], [-4.26, 11.79, 45.01], [2.25, 4.85, 43.59], [0.07, 1.77, 43.59], [-3.22, 11.03, 43.58], [-5.4, 7.95, 43.58], [-4.26, 9.45, 43.58], [-6.4, 6.34, 43.59], [-2.09, 10.22, 42.13], [-4.26, 11.79, 42.17], [-6.46, 8.68, 42.17], [-4.26, 7.16, 42.13], [-6.46, 6.39, 40.71], [-4.29, 9.47, 40.71], [1.14, 3.33, 40.71], [3.32, 6.41, 40.71], [0.1, 1.75, 40.71], [2.32, 4.8, 40.71], [-6.45, 8.68, 39.26], [-4.26, 7.16, 39.29], [-2.1, 10.22, 39.29], [-4.26, 11.79, 39.26], [2.25, 4.85, 37.83], [0.07, 1.77, 37.83], [-3.22, 11.03, 37.83], [-5.4, 7.95, 37.83], [-4.26, 9.45, 37.83], [-6.4, 6.34, 37.84], [-2.12, 10.23, 36.37], [-4.27, 11.82, 36.42], [-6.46, 8.66, 36.35], [-4.27, 7.15, 36.4], [-6.49, 6.36, 34.99], [-4.28, 9.48, 35.03], [1.19, 3.3, 34.97], [3.25, 6.42, 34.92], [0.1, 1.75, 34.83], [2.3, 4.8, 34.96], [-6.5, 8.72, 33.31], [-4.29, 7.26, 33.61], [-2.13, 10.13, 33.47], [-4.33, 11.65, 33.53], [2.22, 4.82, 31.7], [0.04, 1.74, 32.15], [-3.32, 11.03, 32.21], [-5.29, 7.81, 32.15], [-4.28, 9.4, 31.86], [-6.46, 6.29, 32.19], [-4.18, 11.8, 30.73], [-4.2, 6.68, 30.93], [-2.35, 5.55, 50.48], [2.52, 7.21, 50.48], [-2.09, 7.92, 49.7], [-4.27, 4.83, 49.19], [1.37, 7.78, 49.26], [-1.2, 4.98, 49.27], [0.09, 6.38, 49.62], [-2.08, 3.29, 49.2], [2.12, 7.07, 47.78], [-0.03, 8.69, 48.01], [-1.95, 5.67, 47.78], [0.23, 4.08, 48.0], [-2.1, 3.3, 46.43], [0.08, 6.38, 46.38], [-3.22, 6.45, 46.49], [-0.99, 9.41, 46.48], [-4.27, 4.84, 46.55], [-2.05, 7.89, 46.36], [-2.09, 5.6, 45.01], [0.1, 4.08, 45.04], [2.26, 7.13, 45.04], [0.1, 8.7, 45.01], [-2.11, 7.93, 43.59], [-4.29, 4.85, 43.59], [1.14, 7.95, 43.58], [-1.04, 4.87, 43.58], [0.1, 6.37, 43.58], [-2.04, 3.26, 43.59], [2.27, 7.14, 42.13], [0.1, 8.7, 42.17], [-2.1, 5.59, 42.17], [0.1, 4.08, 42.13], [-2.11, 3.31, 40.71], [0.07, 6.39, 40.71], [-3.22, 6.41, 40.71], [-1.04, 9.49, 40.71], [-4.26, 4.83, 40.71], [-2.04, 7.88, 40.71], [-2.09, 5.6, 39.26], [0.1, 4.08, 39.29], [2.26, 7.13, 39.29], [0.1, 8.7, 39.26], [-2.11, 7.93, 37.83], [-4.29, 4.85, 37.83], [1.14, 7.95, 37.83], [-1.04, 4.87, 37.83], [0.1, 6.37, 37.83], [-2.04, 3.26, 37.84], [2.24, 7.16, 36.33], [0.09, 8.75, 36.44], [-2.11, 5.58, 36.39], [0.09, 4.06, 36.33], [-2.09, 3.31, 34.95], [0.1, 6.41, 34.88], [-3.2, 6.4, 35.03], [-1.01, 9.44, 34.97], [-4.3, 4.87, 34.94], [-2.06, 7.89, 35.01], [-2.13, 5.67, 33.44], [0.16, 4.12, 33.43], [2.33, 7.09, 33.44], [0.14, 8.68, 33.67], [-2.13, 7.92, 32.0], [-4.3, 4.83, 32.37], [1.02, 8.12, 31.93], [-0.93, 4.85, 32.19], [0.08, 6.5, 32.14], [-2.03, 3.34, 32.12], [-0.09, 9.06, 31.01], [-0.26, 4.64, 30.44]], "largest_force_eV_per_A": 0.017}, "notes_on_the_results": {"warnings": ["The slab of BaSrTi₂O₆ carries a field, by which its levels are put 0.32 eV lower at the interface than in its middle. The values are less sure for that.", "In the slab of BaSrTi₂O₆, the elements' potentials have shifted from the bulk's by amounts that differ by 0.41 eV, and their mean places its edges.", "BaSrTi₂O₆'s bare levels, and so the dipole, are those of its partly filled plane, and may be far from a real surface's. So may the line-up, where the crystals hardly bond.", "In r²SCAN's narrower gaps the two crystals' bands overlap, so charge that passes between them may make the offsets too small."]}, "run_times": ["structure search with the learned potential PET-MAD and D3 (206 atoms): 494 s on 16 vCPUs (AMD EPYC).", "r²SCAN+rVV10 potentials and edges of a bulk crystal in our DFT code, 2 runs (2 to 10 atoms): 8 to 10 s each on 16 vCPUs (AMD EPYC).", "HSE06 band edges of a bulk crystal in our DFT code, 2 runs (2 to 10 atoms): 11 to 15 s each on 16 vCPUs (AMD EPYC).", "r²SCAN+rVV10 relaxation of a slab in our DFT code, 3 runs (66 to 206 atoms): 50 to 661 s each on 16 vCPUs (AMD EPYC).", "r²SCAN+rVV10 single point of a slab in our DFT code, 3 runs (66 to 206 atoms): 43 to 397 s each on 16 vCPUs (AMD EPYC)."]}